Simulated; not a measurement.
{"series": "Single impacts of Ar at 50 eV on amorphous Si₃N₄, along the normal, aimed at point 1 of an evenly scattered sequence", "what_changes": "the surface's ending or coverage, and with it the atoms at the aim", "about": "These values are gathered from the members' own records, and the series may have further members that aren't given here. A pair of members is compared in the methods that have both. The methods disagree on it if two put it in opposite orders, each by more than any stated margin, and it's otherwise too close to tell if one is within that margin. Signs are counted likewise. A percentage is null where the mean size is within the margin. Agreement between methods doesn't show that they're right.", "quantities": [{"quantity": "the share of its energy that the projectile takes away, in %", "methods_and_checks": ["Each value is from one trajectory of a neutral atom into a slab at rest, by Born–Oppenheimer dynamics in VASP in the functional that is named. It hasn't been checked against measurements. The periodic cells are small, which can change what leaves and the damage. Such cells were tested against much larger ones with Ar, on a learned potential. Where either cell lost an atom off its top, both lost as many in about 70%. The counts of broken bonds differed by 28% of their mean. Bonds are judged by distance."], "members": [{"member": "a rearranged form of amorphous Si₃N₄ with F and NH", "note": "In r²SCAN: The Ar is reflected, and keeps 2.83 eV (5.7% of its energy). Nothing else leaves within 351 fs. Once relaxed, atoms of the slab that have moved by over 1 Å: 2 Si, 1 N, 1 F and 1 H (the deepest began 3.0 Å beneath the host's top). The furthest move is 3.31 Å. Bonds between its remaining atoms that are broken: 3 Si–N. New ones: 4 Si–N and 1 Si–H (1.74 to 2.08 Å). Its own record lists a doubt.", "r²SCAN": 5.7}, {"member": "a rearranged form of amorphous Si₃N₄ with NH₂ and NH", "note": "In r²SCAN: The Ar is reflected, and keeps 2.74 eV (5.5% of its energy). Nothing else leaves within 451 fs. No bond is left broken or new.", "r²SCAN": 5.5}]}, {"quantity": "the projectile's greatest depth beneath the top layer of Si atoms, in Å", "methods_and_checks": ["Each value is from one trajectory of a neutral atom into a slab at rest, by Born–Oppenheimer dynamics in VASP in the functional that is named. It hasn't been checked against measurements. That layer's height is the one above which the slab at rest has about one such atom per 30 Å²."], "members": [{"member": "a rearranged form of amorphous Si₃N₄ with F and NH", "note": "Its highest Si, which is bonded to 3 N and 1 F, lies 0.5 Å above that layer, and its highest atom of any kind 2.0 Å. Its own record lists a doubt.", "r²SCAN": -0.58}, {"member": "a rearranged form of amorphous Si₃N₄ with NH₂ and NH", "note": "Its highest Si, which is bonded to 4 N, lies 1.3 Å above that layer, and its highest atom of any kind 3.6 Å.", "r²SCAN": 1.71}]}, {"quantity": "the greatest kinetic energy of any of the slab's atoms, in eV", "methods_and_checks": ["Each value is from one trajectory of a neutral atom into a slab at rest, by Born–Oppenheimer dynamics in VASP in the functional that is named. It hasn't been checked against measurements."], "members": [{"member": "a rearranged form of amorphous Si₃N₄ with F and NH", "note": "Its own record lists a doubt.", "r²SCAN": 8.13}, {"member": "a rearranged form of amorphous Si₃N₄ with NH₂ and NH", "r²SCAN": 9.17}]}, {"quantity": "the potential energy at the step with the greatest force on the projectile, in eV", "methods_and_checks": ["Single points in VASP on structures from one r²SCAN trajectory for each member, counted from the slab at rest and the projectile far away. All the methods share those structures, and what an impact leaves is partly chance, so their agreement doesn't make a jump between members a trend. No such energy has been checked against a measurement."], "members": [{"member": "a rearranged form of amorphous Si₃N₄ with F and NH", "note": "Its own record lists a doubt.", "r²SCAN": 21.93, "r²SCAN+rVV10": 21.76, "PBEsol": 21.07, "RPBE": 22.63}, {"member": "a rearranged form of amorphous Si₃N₄ with NH₂ and NH", "r²SCAN": 20.14, "r²SCAN+rVV10": 19.91, "PBEsol": 19.16, "RPBE": 20.92}], "agreement": {"margin": 0.2, "all methods": {"on_each_member's_sign": {"agree": 2, "disagree": 0}, "on_each_pair's_order": {"agree": 1, "disagree": 0}}, "r²SCAN+rVV10 against r²SCAN": {"on_each_member's_sign": {"agree": 2, "disagree": 0}, "on_each_pair's_order": {"agree": 1, "disagree": 0}, "mean_difference": -0.2, "mean_absolute_difference_as_percent_of_the_mean_size": 1.0, "mean_absolute_difference_in_changes_between_members_as_percent_of_their_mean_size": 3.4}, "PBEsol against r²SCAN": {"on_each_member's_sign": {"agree": 2, "disagree": 0}, "on_each_pair's_order": {"agree": 1, "disagree": 0}, "mean_difference": -0.92, "mean_absolute_difference_as_percent_of_the_mean_size": 4.4, "mean_absolute_difference_in_changes_between_members_as_percent_of_their_mean_size": 6.7}, "RPBE against r²SCAN": {"on_each_member's_sign": {"agree": 2, "disagree": 0}, "on_each_pair's_order": {"agree": 1, "disagree": 0}, "mean_difference": 0.74, "mean_absolute_difference_as_percent_of_the_mean_size": 3.5, "mean_absolute_difference_in_changes_between_members_as_percent_of_their_mean_size": 4.5}}}]}